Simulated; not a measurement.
{"material": "amorphous Si₅₆Mg₃₂Sc₁₂ oxynitride with 28% N", "family": "silicate, aluminate and oxynitride glasses", "design": {"Al": 0, "Mg": 32, "Sr": 0, "La": 0, "Y": 0, "Sc": 12, "Ta": 0, "Ti": 0, "nitrogen": 28}, "nominal_atomic_percent": {"Si": 23.13, "Mg": 13.22, "Sc": 4.96, "O": 42.26, "N": 16.43}, "method": "One small cell of this glass, which a learned potential quenched from the melt. r²SCAN in the DFT code relaxed the atoms without spin, in a cell whose volume the potential had set, and HSE06 was run on the result. A gap lies between a cell's highest filled and lowest empty levels at Γ, so tail and defect states count. The formation energy is from the elements' crystals and O₂ and N₂ molecules, with no correction. The quench is many orders of magnitude faster than any real melt's, and the glass has no hydrogen or pores, so a deposited film may be denser or lighter. This composition may crystallise, unmix or lose nitrogen when it is really melted.", "check_against_measurements": "None of these values has been checked against measurements.", "atoms_in_the_cell": {"Mg": 11, "N": 14, "O": 34, "Sc": 4, "Si": 19}, "shows_crystalline_order": false, "formation_energy_ev_per_atom": -2.432, "r2scan_gap_ev": 3.251, "hse06_gap_ev": 4.405, "relaxation": {"converged": true, "steps": 6, "energy_change_ev": -0.106, "largest_force_left_ev_per_angstrom": 0.052}, "structure_from_the_learned_potential": {"cubic_cell_side_angstrom": 10.023, "positions_angstrom": {"Mg": [[3.171, 4.35, 5.016], [6.979, 2.909, 4.629], [1.124, 2.194, 6.918], [2.919, 1.311, 1.786], [7.877, 5.654, 3.333], [0.528, 7.918, 4.355], [1.825, 5.652, 2.759], [3.064, 3.713, 8.73], [7.276, 3.252, 1.097], [6.168, 8.896, 8.591], [2.103, 8.279, 1.433]], "N": [[1.112, 7.055, 7.896], [7.284, 4.304, 9.211], [7.107, 0.667, 8.425], [2.165, 0.645, 7.753], [8.359, 6.509, 7.971], [4.701, 0.968, 2.886], [8.419, 6.097, 0.932], [3.285, 6.098, 8.684], [5.8, 6.79, 2.668], [1.312, 6.373, 0.83], [4.096, 0.857, 5.799], [5.188, 2.812, 7.942], [6.105, 7.029, 9.706], [6.616, 9.325, 1.434]], "O": [[7.431, 1.636, 2.377], [7.369, 6.557, 5.116], [2.523, 9.842, 0.468], [1.452, 4.164, 3.958], [9.506, 1.957, 7.934], [9.39, 8.08, 5.991], [4.523, 5.081, 0.803], [5.804, 1.916, 0.51], [6.686, 0.823, 4.908], [3.003, 2.184, 9.924], [9.951, 8.475, 1.456], [3.065, 6.158, 5.828], [7.544, 3.566, 6.631], [9.375, 9.703, 3.959], [2.331, 7.598, 3.354], [1.099, 4.438, 8.884], [5.007, 3.328, 5.23], [8.709, 3.873, 4.014], [4.59, 0.285, 8.896], [9.31, 9.191, 8.356], [0.242, 4.101, 6.268], [3.82, 5.214, 3.324], [1.661, 9.749, 5.207], [3.338, 8.406, 6.796], [0.346, 1.986, 5.026], [9.831, 6.484, 3.131], [5.306, 8.807, 4.509], [2.89, 3.199, 6.714], [4.127, 7.74, 0.844], [6.362, 4.197, 2.627], [9.098, 1.048, 0.256], [6.585, 8.154, 6.87], [1.284, 0.948, 2.757], [5.917, 5.517, 7.207]], "Sc": [[8.783, 0.042, 1.87], [4.082, 7.227, 4.193], [9.21, 3.971, 7.925], [7.469, 8.889, 5.172]], "Si": [[5.153, 5.241, 2.361], [4.342, 2.452, 6.407], [2.951, 0.691, 9.222], [7.072, 6.59, 6.71], [6.441, 4.022, 7.716], [7.576, 6.001, 9.527], [2.72, 6.942, 7.206], [9.585, 7.77, 7.573], [2.814, 9.919, 6.435], [6.049, 0.876, 1.861], [1.518, 5.979, 9.229], [5.127, 0.427, 4.457], [9.785, 6.848, 1.494], [0.112, 3.652, 4.712], [4.466, 6.422, 9.875], [5.763, 1.474, 8.929], [5.82, 7.844, 1.352], [0.691, 0.631, 4.189], [8.768, 0.717, 8.728]]}}, "structure_relaxed_by_dft": {"cubic_cell_side_angstrom": 10.023, "positions_angstrom": {"Mg": [[3.18, 4.338, 5.02], [6.983, 2.88, 4.556], [1.14, 2.214, 6.938], [2.879, 1.304, 1.799], [7.895, 5.653, 3.339], [0.511, 7.908, 4.364], [1.823, 5.657, 2.78], [3.102, 3.733, 8.716], [7.273, 3.255, 1.089], [6.19, 8.905, 8.611], [2.106, 8.287, 1.424]], "N": [[1.119, 7.07, 7.932], [7.291, 4.292, 9.194], [7.109, 0.678, 8.406], [2.134, 0.639, 7.754], [8.373, 6.492, 7.967], [4.693, 0.975, 2.878], [8.423, 6.068, 0.941], [3.288, 6.087, 8.689], [5.807, 6.8, 2.658], [1.319, 6.376, 0.85], [4.071, 0.855, 5.778], [5.19, 2.808, 7.93], [6.121, 7.021, 9.728], [6.631, 9.346, 1.415]], "O": [[7.425, 1.646, 2.399], [7.388, 6.578, 5.113], [2.5, 9.859, 0.468], [1.46, 4.126, 3.942], [9.502, 1.962, 7.915], [9.402, 8.085, 6.016], [4.52, 5.089, 0.812], [5.818, 1.91, 0.505], [6.663, 0.813, 4.907], [2.986, 2.201, 9.912], [9.922, 8.47, 1.464], [3.037, 6.15, 5.833], [7.549, 3.577, 6.613], [9.338, 9.686, 3.985], [2.346, 7.608, 3.36], [1.106, 4.439, 8.881], [5.019, 3.309, 5.223], [8.722, 3.864, 4.002], [4.578, 0.291, 8.893], [9.299, 9.184, 8.395], [0.253, 4.099, 6.256], [3.845, 5.227, 3.343], [1.646, 9.714, 5.203], [3.341, 8.398, 6.792], [0.362, 1.971, 5.038], [9.84, 6.471, 3.13], [5.3, 8.806, 4.505], [2.907, 3.204, 6.71], [4.144, 7.755, 0.844], [6.367, 4.208, 2.634], [9.079, 1.102, 0.238], [6.593, 8.143, 6.881], [1.224, 0.903, 2.763], [5.93, 5.515, 7.186]], "Sc": [[8.833, 0.092, 1.843], [4.092, 7.226, 4.196], [9.193, 3.976, 7.893], [7.439, 8.918, 5.197]], "Si": [[5.165, 5.254, 2.363], [4.346, 2.442, 6.401], [2.931, 0.708, 9.224], [7.096, 6.587, 6.704], [6.443, 4.01, 7.702], [7.589, 5.983, 9.527], [2.708, 6.942, 7.213], [9.584, 7.779, 7.596], [2.799, 9.915, 6.439], [6.054, 0.884, 1.862], [1.524, 5.969, 9.252], [5.113, 0.421, 4.44], [9.778, 6.847, 1.496], [0.119, 3.632, 4.709], [4.471, 6.441, 9.884], [5.758, 1.469, 8.925], [5.84, 7.866, 1.351], [0.657, 0.602, 4.21], [8.764, 0.725, 8.716]]}}, "run_times": ["a learned potential's quench at 7 K/ps in LAMMPS, 4 melts to a run, 4 runs (402 atoms): 4,451 to 5,647 s each on 4 vCPUs (AMD EPYC).", "a learned potential's quench of 6 small cells in LAMMPS (82 atoms): 231 s on 4 vCPUs (AMD EPYC).", "r²SCAN relaxation, 6 runs (78 to 82 atoms): 29 to 76 s each on 16 vCPUs (Intel Xeon).", "r²SCAN single point, 6 runs (78 to 82 atoms): 4 to 16 s each on 16 vCPUs (AMD EPYC, Intel Xeon).", "HSE06 single point, 6 runs (78 to 82 atoms): 22 to 38 s each on 16 vCPUs (Intel Xeon)."]}